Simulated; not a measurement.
{"material": "Pnma ZrPtGe(100) on R-3m NaTmS₂(10-14)", "family": "metals on semiconductors and insulators", "design": {"substrate": "NaTmS2", "film": "ZrPtGe", "fit": 1}, "method": "One abrupt interface between two stoichiometric slabs in vacuum, at 0 K, with the film strained to the substrate. Indices are on the axes of each space group's standard setting. Each crystal was relaxed beforehand in r²SCAN+rVV10 in VASP. The learned potential PET-MAD ranked its faces and endings, and with D3 chose the arrangement, and but for magnetic metals and some other magnets set the film's thinning and inner displacements and each slab's far face, which DFT holds as they are. r²SCAN+rVV10 in our DFT code (PAW, 480 eV, dipole correction) relaxed up to 6 Å on each side of the interface, and the same atoms of each slab alone, for up to three pairs of endings. The values are those of the pair with the highest work of separation less the cost of its two cuts, which is the potential's less what the bare slabs gain in DFT. Band edges are those of the unstrained bulk crystals in HSE06, plus any spin–orbit shift from r²SCAN in VASP, lined up by the atoms' potentials in each slab's middle, and followed to the interface along any field there.", "check_against_measurements": {"summary": "The barriers were compared with published measurements on 249 pairs, whatever face was measured and with a pair's two barriers related by its measured gap, and were 0.45 eV off for electrons and 0.53 for holes (root mean square), with the largest misses on wide gaps. Their differences between two substrates under one metal beat predicting none, though for electrons only narrowly without the gaps of over 5 eV, but those between two metals on one substrate didn't: they were 0.44 eV off against 0.38, though 70% of those measured at 0.2 eV or more had the right sign. The works were compared with those of 62 pairs, mostly from liquid drops on ceramics or glass and then raised by 28% (the median by which the solid metals' calculated surface energies exceed their liquids' measured surface tensions), and were 0.76 J/m² too high on average, most of all on nitrides, SiC and diamond, and their differences were worse than predicting none (1.04 against 0.54 J/m²). The dipole is unchecked. Where two metals' barriers were calculated to differ by 0.65 eV or more, the measured difference was typically a third of that, so a ranking of metals is the calculation's, and may not hold in real contacts. The 25 electron barriers that were calculated at 0.6 eV or less, with 1.5 eV or more for holes, were 0.5 eV too low on average. About a fifth of the library was added after this comparison: most of its magnets, ordered alloys and semimetals, every crystal of over 24 atoms, and those with Pr, Nd or a noble gas. Eleven electron barriers with those metals, seven of them Cr's, were then 0.77 eV off, or 0.43 without Cr on BN, which was 2.2 eV too low. Three more were stopped unfinished.", "properties": {"electron barrier": {"bar": "missed, with an error in a change of substrate of 0.63 eV, against a bar of 0.40 and 1.31 for predicting no change", "least_change_taken_as_resolved": "0.65 eV"}, "hole barrier": {"bar": "missed, with an error in a change of substrate of 0.80 eV, against a bar of 0.40 and 1.71 for predicting no change", "least_change_taken_as_resolved": "0.8 eV"}}, "failed": {"a barrier's change between two metals on one substrate": "an error of 0.44 eV, against a bar of 0.40 and 0.38 for predicting no change", "work of separation": "an error in a change of 1.04 J/m², against a bar of 0.45 and 0.54 for predicting no change"}}, "known_limit": "Against measurements of liquid metals on crystals with a gap, this method's works of separation did worse than predicting no change. They are those of ideal, clean faces, and can be many times the measured ones, above all on diamond, SiC and nitrides. Where our DFT code holds a lanthanide's 4f shell in the core, it uses pslibrary's PAW files with an added f projector. That projector was set by agreement with VASP, so a repeat in VASP isn't wholly independent.", "warnings": ["The 4f electrons of Tm are held in the core, as for a trivalent atom, by pslibrary's PAW files with an added f projector that was set by agreement with VASP.", "Nothing tests how far the two crystals would react in time, or whether this interface could be grown. Other faces, endings or oxygen contents can give very different values."], "caution": "Some of these results are doubtful; see the notes after them.", "substrate": {"formula": "NaTmS2", "space_group": "R-3m", "lattice_lengths_A": [3.896, 3.896, 19.649], "face": "(10-14)", "cells_in_the_ending": 1, "outer_planes_before_relaxing": "NaTmS₂, NaTmS₂ at 2.9 Å", "on_the_relaxed_bare_face": "each element's outermost atom lies at a depth of 0.0 Å for S, 0.1 Å for Na and 0.3 Å for Tm", "hse06_gap_eV": 3.17, "r2scan_rvv10_gap_without_spin_orbit_coupling_eV": 2.67, "spin_orbit_coupling_included": true, "bare_ionisation_energy_eV": 5.76, "bare_electron_affinity_eV": 2.6}, "film": {"formula": "ZrPtGe", "space_group": "Pnma", "lattice_lengths_A": [6.677, 3.977, 7.685], "face": "(100)", "cells_in_the_ending": 1, "outer_planes_before_relaxing": "Zr, Zr at 0.4 Å, Pt at 1.1 Å, Ge₂ at 1.9 Å", "on_the_relaxed_bare_face": "each element's outermost atom lies at a depth of 0.0 Å for Zr, 0.9 Å for Pt and 1.4 Å for Ge", "note": "The lattice lengths are the unstrained crystal's, and the bare levels the strained film's.", "bare_work_function_eV": 3.66}, "fit": "2 cells of ZrPtGe(100) on 2 of NaTmS₂(10-14), with [001] along [1-210], in 61.9 Å² and 104 atoms; the film is strained by +1.4% and −0.1% in the plane and −0.5% along its normal", "values": {"electron_barrier_eV": 0.17, "hole_barrier_eV": 3.0, "work_of_separation_J_per_m2": 1.75, "shortest_distance_across_A": 2.53, "interface_dipole_eV": 0.9}, "standard_errors": {"electron_barrier_eV": 0.2, "hole_barrier_eV": 0.2, "interface_dipole_eV": 0.2}, "definitions": {"electron_barrier_eV": "The substrate's conduction edge less the Fermi level.", "hole_barrier_eV": "The Fermi level less the substrate's valence edge.", "work_of_separation_J_per_m2": "The energy to part the interface into two relaxed slabs, with the film still strained.", "shortest_distance_across_A": "The shortest distance between an atom of the substrate and one of the film.", "interface_dipole_eV": "How far joining raises the film's levels against the substrate's, from where a common vacuum level puts them.", "standard_errors": "Rough allowances for tied endings, a field in a slab, charge in r²SCAN's bands or a semimetal's gap on the k-mesh. They aren't statistical, and leave out the method's own error."}, "search": ["the learned potential PET-MAD, with D3's dispersion, relaxed 30 placings of 3 pairs of endings, and has a work of separation of 1.91 J/m² for this one", "NaTmS₂ ends, before relaxing and in one cell of its face, in NaTmS₂, NaTmS₂ at 2.9 Å", "ZrPtGe ends, before relaxing and in one cell of its face, in Zr, Zr at 0.4 Å, Pt at 1.1 Å, Ge₂ at 1.9 Å", "the potential has no spin, and was given Y in place of Tm"], "other_endings": ["in the same DFT with ZrPtGe ending in Zr, Pt at 0.8 Å, Ge₂ at 1.5 Å, Pt at 2.2 Å, which ranks 0.39 J/m² behind: electron barrier 0.84 eV, hole barrier 2.33 eV, dipole −0.24 eV and work of separation 1.40 J/m², with a bare work function of 3.20 eV for ZrPtGe and Zr–S nearest across (its joined cell's furthest atom, of Tm, moved 0.73 Å)", "in the same DFT with ZrPtGe ending in Pt, Ge₂ at 0.7 Å, Pt at 1.4 Å, Zr at 2.2 Å, which ranks 0.77 J/m² behind: electron barrier 1.39 eV, hole barrier 1.77 eV, dipole +1.06 eV and work of separation 0.96 J/m², with a bare work function of 5.05 eV for ZrPtGe and Ge–S nearest across (its joined cell's furthest atom, of Ge, moved 0.30 Å)"], "bonding": "shortest distance across 2.53 Å (Zr–S, the film's atom first); contacts within 1.17 times their covalent radii and 0.7 Å of both atoms' shortest: Zr–S 8.1 per nm² at 2.53–3.04 Å, Pt–Tm 1.6 per nm² at 2.98 Å, Pt–Na 1.6 per nm² at 3.24 Å, Zr–Tm 3.2 per nm² at 3.26–3.35 Å, Zr–Na 3.2 per nm² at 3.36–3.39 Å", "structure": {"cell_A": [[7.792, 0.0, 0.0], [0.0, 7.946, 0.0], [0.0, 0.0, 44.8]], "symbols": "S Na Tm S S Na Tm S S Na Tm S S Na Tm S S Na Tm S S Na Tm S S Na Tm S S Na Tm S S Na Tm S S Na Tm S S Na Tm S S Na Tm S S Na Tm S S Na Tm S Pt Ge Ge Pt Zr Zr Pt Ge Ge Pt Zr Zr Pt Ge Ge Pt Zr Zr Pt Ge Ge Pt Zr Zr Pt Ge Ge Pt Zr Zr Pt Ge Ge Pt Zr Zr Pt Ge Ge Pt Zr Zr Pt Ge Ge Pt Zr Zr", "substrate_atoms": 56, "positions_from_the_learned_potential_A": [[1.95, 6.44, 6.77], [0.0, 4.38, 6.9], [0.0, 0.28, 7.07], [1.95, 2.21, 6.98], [0.0, 0.43, 9.72], [1.95, 6.29, 9.71], [1.95, 2.36, 9.72], [3.9, 4.24, 9.81], [1.95, 2.41, 12.49], [0.0, 0.3, 12.57], [0.0, 4.28, 12.57], [1.95, 6.14, 12.65], [0.0, 4.32, 15.27], [1.95, 2.22, 15.35], [1.95, 6.19, 15.35], [3.9, 0.11, 15.43], [1.95, 6.23, 18.05], [0.0, 4.13, 18.13], [0.0, 0.15, 18.13], [1.95, 2.02, 18.21], [7.78, 0.2, 20.89], [1.98, 6.06, 20.86], [1.98, 2.1, 20.91], [3.94, 3.99, 21.22], [1.88, 2.13, 23.64], [0.01, 0.04, 23.56], [7.76, 4.09, 23.57], [1.92, 5.96, 23.63], [5.85, 6.44, 6.77], [3.9, 4.38, 6.9], [3.9, 0.28, 7.07], [5.85, 2.21, 6.98], [3.9, 0.43, 9.72], [5.84, 6.29, 9.71], [5.84, 2.36, 9.72], [7.79, 4.24, 9.81], [5.84, 2.41, 12.49], [3.9, 0.3, 12.57], [3.9, 4.28, 12.57], [5.84, 6.14, 12.65], [3.9, 4.32, 15.27], [5.84, 2.22, 15.35], [5.84, 6.19, 15.35], [7.79, 0.11, 15.43], [5.84, 6.23, 18.05], [3.9, 4.13, 18.13], [3.9, 0.15, 18.13], [5.84, 2.02, 18.21], [3.91, 0.19, 20.97], [5.81, 6.08, 20.85], [5.83, 2.08, 20.92], [7.76, 3.99, 20.92], [5.91, 2.15, 24.24], [3.74, 0.07, 24.0], [3.81, 4.06, 24.06], [6.04, 5.97, 24.51], [4.23, 2.04, 38.03], [2.68, 4.02, 37.98], [6.82, 2.04, 37.86], [0.33, 4.02, 36.95], [5.26, 4.03, 36.39], [2.23, 2.04, 36.01], [7.1, 2.04, 35.15], [0.77, 4.02, 34.47], [4.65, 2.04, 34.43], [3.21, 4.03, 33.77], [6.21, 4.03, 33.0], [1.27, 2.04, 32.62], [4.25, 2.04, 31.85], [2.82, 4.02, 31.21], [6.68, 2.03, 31.07], [0.36, 4.02, 30.56], [5.11, 4.02, 29.64], [2.3, 2.03, 29.35], [7.06, 2.03, 28.46], [0.77, 4.03, 28.04], [4.56, 2.04, 27.7], [3.2, 4.04, 26.96], [6.21, 4.0, 26.49], [1.43, 2.11, 26.17], [4.23, 6.01, 38.03], [2.68, 0.05, 37.98], [6.82, 6.01, 37.86], [0.33, 0.05, 36.95], [5.26, 0.05, 36.39], [2.23, 6.01, 36.01], [7.1, 6.01, 35.15], [0.77, 0.05, 34.47], [4.65, 6.01, 34.43], [3.21, 0.06, 33.77], [6.21, 0.05, 33.0], [1.27, 6.01, 32.62], [4.25, 6.01, 31.85], [2.81, 0.05, 31.21], [6.68, 6.01, 31.06], [0.36, 0.05, 30.48], [5.13, 0.06, 29.65], [2.3, 6.02, 29.36], [7.05, 6.03, 28.41], [0.68, 0.06, 27.88], [4.55, 6.01, 27.73], [3.12, 0.05, 27.11], [6.0, 0.06, 26.43], [1.44, 5.97, 26.15]], "relaxed_positions_A": [[1.95, 6.44, 6.77], [0.0, 4.38, 6.9], [0.0, 0.28, 7.07], [1.95, 2.21, 6.98], [0.0, 0.43, 9.72], [1.95, 6.29, 9.71], [1.95, 2.36, 9.72], [3.9, 4.24, 9.81], [1.95, 2.41, 12.49], [0.0, 0.3, 12.57], [0.0, 4.28, 12.57], [1.95, 6.14, 12.65], [0.0, 4.32, 15.27], [1.95, 2.22, 15.35], [1.95, 6.19, 15.35], [3.9, 0.11, 15.43], [1.95, 6.23, 18.05], [0.0, 4.13, 18.13], [0.0, 0.15, 18.13], [1.95, 2.02, 18.21], [7.78, 0.21, 20.82], [1.97, 6.04, 20.82], [1.96, 2.1, 20.89], [3.91, 3.94, 21.12], [1.9, 2.13, 23.55], [0.02, 0.02, 23.5], [7.77, 4.03, 23.52], [1.91, 5.89, 23.55], [5.85, 6.44, 6.77], [3.9, 4.38, 6.9], [3.9, 0.28, 7.07], [5.85, 2.21, 6.98], [3.9, 0.43, 9.72], [5.84, 6.29, 9.71], [5.84, 2.36, 9.72], [7.79, 4.24, 9.81], [5.84, 2.41, 12.49], [3.9, 0.3, 12.57], [3.9, 4.28, 12.57], [5.84, 6.14, 12.65], [3.9, 4.32, 15.27], [5.84, 2.22, 15.35], [5.84, 6.19, 15.35], [7.79, 0.11, 15.43], [5.84, 6.23, 18.05], [3.9, 4.13, 18.13], [3.9, 0.15, 18.13], [5.84, 2.02, 18.21], [3.9, 0.2, 20.86], [5.81, 6.05, 20.89], [5.81, 2.07, 20.96], [7.76, 3.93, 20.91], [5.85, 2.17, 23.91], [3.76, 0.04, 23.81], [3.85, 4.03, 23.93], [6.02, 5.88, 24.37], [4.21, 2.0, 37.95], [2.65, 3.99, 37.9], [6.79, 2.0, 37.77], [0.3, 3.99, 36.87], [5.23, 3.99, 36.3], [2.2, 2.0, 35.92], [7.07, 2.0, 35.06], [0.75, 3.98, 34.39], [4.62, 2.0, 34.35], [3.18, 3.99, 33.69], [6.18, 3.99, 32.92], [1.24, 2.0, 32.54], [4.22, 2.0, 31.76], [2.77, 3.99, 31.11], [6.67, 1.99, 31.02], [0.31, 3.99, 30.38], [5.13, 3.97, 29.59], [2.27, 1.99, 29.26], [7.08, 1.97, 28.39], [0.75, 3.99, 27.82], [4.62, 1.99, 27.66], [3.31, 3.98, 26.86], [6.16, 3.97, 26.35], [1.61, 2.05, 26.08], [4.21, 5.97, 37.95], [2.65, 0.01, 37.9], [6.79, 5.97, 37.77], [0.3, 0.01, 36.87], [5.23, 0.01, 36.3], [2.2, 5.97, 35.92], [7.07, 5.97, 35.06], [0.75, 0.01, 34.39], [4.62, 5.97, 34.35], [3.18, 0.02, 33.69], [6.18, 0.02, 32.92], [1.24, 5.97, 32.54], [4.22, 5.97, 31.76], [2.78, 0.02, 31.12], [6.67, 5.98, 31.03], [0.33, 0.01, 30.34], [5.13, 0.01, 29.6], [2.27, 5.98, 29.26], [7.11, 5.99, 28.42], [0.68, 0.02, 27.68], [4.64, 5.94, 27.7], [3.23, -0.02, 27.01], [5.96, -0.06, 26.34], [1.62, 5.96, 26.07]], "largest_force_eV_per_A": 0.047}, "notes_on_the_results": {"warnings": ["The Fermi level has reached r²SCAN's own conduction band, whose carriers hold it back, so the barriers are less sure. The edges are read just behind the relaxed atoms."]}, "run_times": ["structure search with the learned potential PET-MAD and D3 (104 atoms): 150 s on 16 vCPUs (AMD EPYC).", "r²SCAN+rVV10 potentials and edges of a bulk crystal in our DFT code (4 atoms): 8 s on 16 vCPUs (Intel Xeon).", "HSE06 band edges of a bulk crystal in our DFT code (4 atoms): 19 s on 16 vCPUs (AMD EPYC).", "r²SCAN+rVV10 relaxation of a slab in our DFT code, 7 runs (48 to 104 atoms): 42 to 326 s each on 16 vCPUs (AMD EPYC).", "r²SCAN+rVV10 single point of a slab in our DFT code, 7 runs (48 to 104 atoms): 32 to 208 s each on 16 vCPUs (AMD EPYC)."]}